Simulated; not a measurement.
{"material": "F-43m CuI(110) on F-43m AlSb(110)", "family": "junctions of semiconductors and insulators", "design": {"substrate": "AlSb", "film": "CuI", "fit": 1}, "method": "One abrupt interface between two stoichiometric slabs in vacuum, at 0 K, with the film strained to the substrate. Indices are on the axes of each space group's standard setting. Each crystal was relaxed beforehand in r²SCAN+rVV10 in VASP. The learned potential PET-MAD ranked its faces and endings, and with D3 chose the arrangement, and but for magnetic metals and some other magnets set the film's thinning and inner displacements and each slab's far face, which DFT holds as they are. r²SCAN+rVV10 in our DFT code (PAW, 480 eV, dipole correction) relaxed up to 6 Å on each side of the interface, and the same atoms of each slab alone, for up to three pairs of endings. The values are those of the pair with the highest work of separation less the cost of its two cuts, which is the potential's less what the bare slabs gain in DFT. Band edges are those of the unstrained bulk crystals in HSE06, plus any spin–orbit shift from r²SCAN in VASP, lined up by the atoms' potentials in each slab's middle, and followed to the interface along any field there.", "check_against_measurements": {"summary": "The valence offsets were compared with published measurements on 103 pairs, whatever face was measured, and the conduction offsets on 40, many of them derived from measured gaps. They were 0.91 and 0.93 eV off (root mean square). Half of the valence offsets were within 0.38 eV, but 19 missed by over 1 eV, and the worst by 3.9 eV. Sorted afterwards, those with a face that is said to be made neutral by a partly filled plane, or with a warning of a field, did no better than predicting no change, and those with a gap of over 6 eV were about 1.2 eV off. The work and the dipole are unchecked. About a fifth of the library was added after this comparison: most of its magnets, ordered alloys and semimetals, every crystal of over 24 atoms, and those with Pr, Nd or a noble gas.", "properties": {"valence offset": {"bar": "missed, with a mean error in a change of 0.92 eV, against a bar of 0.35 and 1.76 for predicting no change", "least_change_taken_as_resolved": "0.95 eV"}, "conduction offset": {"bar": "missed, with a mean error in a change of 0.70 eV, against a bar of 0.35 and 1.42 for predicting no change", "least_change_taken_as_resolved": "0.95 eV"}}}, "known_limit": "Our DFT code often warns that a k-mesh, which is shifted off Γ, lacks the crystal's symmetry. For 107 bulk crystals with that warning, the HSE06 gaps were within 0.1 eV of VASP's. Its effect on the slabs is untested.", "warnings": ["Nothing tests how far the two crystals would react in time, or whether this interface could be grown. Other faces, endings or oxygen contents can give very different values."], "caution": "Some of these results are doubtful; see the notes after them.", "substrate": {"formula": "AlSb", "space_group": "F-43m", "lattice_lengths_A": [6.165, 6.165, 6.165], "face": "(110)", "cells_in_the_ending": 1, "outer_planes_before_relaxing": "AlSb, AlSb at 2.2 Å", "on_the_relaxed_bare_face": "each element's outermost atom lies at a depth of 0.0 Å for Sb and 0.8 Å for Al", "hse06_gap_eV": 1.55, "r2scan_rvv10_gap_without_spin_orbit_coupling_eV": 1.45, "spin_orbit_coupling_included": true, "bare_ionisation_energy_eV": 5.07, "bare_electron_affinity_eV": 3.52}, "film": {"formula": "CuI", "space_group": "F-43m", "lattice_lengths_A": [5.985, 5.985, 5.985], "face": "(110)", "cells_in_the_ending": 1, "outer_planes_before_relaxing": "CuI, CuI at 2.1 Å", "on_the_relaxed_bare_face": "each element's outermost atom lies at a depth of 0.0 Å for I and 1.2 Å for Cu", "note": "The lattice lengths are the unstrained crystal's, and the bare levels the strained film's.", "hse06_gap_eV": 2.56, "r2scan_rvv10_gap_without_spin_orbit_coupling_eV": 1.67, "spin_orbit_coupling_included": true, "bare_ionisation_energy_eV": 5.44, "bare_electron_affinity_eV": 2.89}, "fit": "1 cell of CuI(110) on 1 of AlSb(110), with [1-10] along [1-10], in 26.9 Å² and 40 atoms; the film is strained by +3.0% and +3.0% in the plane and −2.5% along its normal", "values": {"valence_offset_eV": -0.58, "conduction_offset_eV": 0.42, "work_of_separation_J_per_m2": 0.87, "shortest_distance_across_A": 2.5, "interface_dipole_eV": -0.21, "alignment": "straddling (type I), with the lower conduction edge in AlSb and the higher valence edge in AlSb"}, "standard_errors": {}, "definitions": {"valence_offset_eV": "The film's valence edge less the substrate's.", "conduction_offset_eV": "The film's conduction edge less the substrate's.", "work_of_separation_J_per_m2": "The energy to part the interface into two relaxed slabs, with the film still strained.", "shortest_distance_across_A": "The shortest distance between an atom of the substrate and one of the film.", "interface_dipole_eV": "How far joining raises the film's levels against the substrate's, from where a common vacuum level puts them."}, "search": ["the learned potential PET-MAD, with D3's dispersion, relaxed 32 placings, and has a work of separation of 0.82 J/m² for this one", "AlSb ends, before relaxing and in one cell of its face, in AlSb, AlSb at 2.2 Å", "CuI ends, before relaxing and in one cell of its face, in CuI, CuI at 2.1 Å"], "other_endings": [], "bonding": "shortest distance across 2.50 Å (Cu–Sb, the film's atom first); contacts within 1.17 times their covalent radii and 0.7 Å of both atoms' shortest: Cu–Sb 3.7 per nm² at 2.50 Å, I–Al 3.7 per nm² at 2.79 Å", "structure": {"cell_A": [[4.359, 0.0, 0.0], [0.0, 6.165, 0.0], [0.0, 0.0, 53.76]], "symbols": "Al Sb Al Sb Al Sb Al Sb Al Sb Al Sb Al Sb Al Sb Al Sb Al Sb Al Sb Cu I Cu I Cu I Cu I Cu I Cu I Cu I Cu I Cu I", "substrate_atoms": 22, "positions_from_the_learned_potential_A": [[4.35, 0.49, 7.36], [2.18, 1.73, 6.54], [2.18, 3.06, 8.87], [0.0, 4.61, 9.01], [4.36, 0.02, 11.17], [2.18, 1.57, 11.13], [2.18, 3.08, 13.33], [0.0, 4.62, 13.33], [0.0, 0.0, 15.51], [2.18, 1.54, 15.51], [2.18, 3.08, 17.69], [0.0, 4.62, 17.69], [0.0, 0.0, 19.87], [2.18, 1.54, 19.87], [2.18, 3.08, 22.05], [0.0, 4.62, 22.05], [0.0, 0.0, 24.22], [2.18, 1.54, 24.22], [2.18, 3.05, 26.41], [0.01, 4.6, 26.38], [0.0, 0.16, 28.4], [2.18, 1.64, 28.65], [2.17, 3.87, 46.09], [4.35, 4.62, 47.22], [0.03, 6.15, 45.18], [2.2, 1.5, 45.12], [2.19, 3.26, 43.24], [0.01, 4.69, 43.01], [0.0, 0.22, 41.02], [2.18, 1.7, 41.02], [2.18, 3.31, 38.96], [0.0, 4.78, 38.96], [0.0, 0.22, 36.9], [2.18, 1.7, 36.9], [2.19, 3.32, 34.87], [0.01, 4.78, 34.83], [0.01, 0.24, 32.78], [2.19, 1.71, 32.81], [2.19, 3.2, 30.63], [0.01, 4.76, 30.73]], "relaxed_positions_A": [[4.35, 0.49, 7.36], [2.18, 1.73, 6.54], [2.18, 3.06, 8.87], [0.0, 4.61, 9.01], [4.36, 0.02, 11.17], [2.18, 1.57, 11.13], [2.18, 3.08, 13.33], [0.0, 4.62, 13.33], [0.0, 0.0, 15.51], [2.18, 1.54, 15.51], [2.18, 3.08, 17.69], [0.0, 4.62, 17.69], [0.0, 0.0, 19.87], [2.18, 1.54, 19.87], [2.18, 3.08, 22.05], [0.0, 4.62, 22.05], [0.0, -0.0, 24.23], [2.18, 1.54, 24.22], [2.18, 3.05, 26.41], [0.0, 4.6, 26.4], [0.0, 0.15, 28.42], [2.18, 1.63, 28.66], [2.17, 3.89, 46.1], [4.35, 4.63, 47.23], [0.03, 6.16, 45.19], [2.2, 1.51, 45.13], [2.19, 3.28, 43.26], [0.01, 4.71, 43.03], [0.01, 0.24, 41.04], [2.19, 1.71, 41.04], [2.19, 3.32, 38.98], [0.01, 4.79, 38.98], [0.01, 0.24, 36.91], [2.19, 1.71, 36.91], [2.19, 3.34, 34.87], [0.01, 4.8, 34.84], [0.01, 0.27, 32.78], [2.19, 1.73, 32.81], [2.19, 3.19, 30.6], [0.01, 4.76, 30.75]], "largest_force_eV_per_A": 0.012}, "notes_on_the_results": {"warnings": ["Alone, the slab of CuI has rearranged, moving an atom of Cu by 1.4 Å. Its bare levels are that slab's, and the work is measured against it."]}, "run_times": ["structure search with the learned potential PET-MAD and D3 (40 atoms): 84 s on 16 vCPUs (Intel Xeon).", "r²SCAN+rVV10 potentials and edges of a bulk crystal in our DFT code, 2 runs (2 atoms): 8 to 13 s each on 16 vCPUs (AMD EPYC, Intel Xeon).", "HSE06 band edges of a bulk crystal in our DFT code, 2 runs (2 atoms): 7 to 15 s each on 16 vCPUs (AMD EPYC).", "r²SCAN+rVV10 relaxation of a slab in our DFT code, 3 runs (18 to 40 atoms): 24 to 108 s each on 16 vCPUs (Intel Xeon).", "r²SCAN+rVV10 single point of a slab in our DFT code, 3 runs (18 to 40 atoms): 26 to 152 s each on 16 vCPUs (Intel Xeon)."]}